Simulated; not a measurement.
{"formula": "HfNb3O6", "space_group": "R-3", "property": "Bader charges", "method": {"name": "r²SCAN, with Bader's analysis of the density", "program": "our DFT code", "known_error": "In our tests on over 100 crystals, our DFT code's and VASP's mean charges of an element differed by 0.01 e in the median, and by about 0.3 e at most, in perchlorates, where our DFT code's match a calculation with all the electrons."}, "notes": ["A Bader charge is not an oxidation state: in a salt it's usually smaller, and in an alloy it also counts how the atoms share the space.", "Our own script averages the atoms' charges, and gives any maximum of the density on a bond between two like atoms of a non-metal or metalloid to those atoms.", "The values leave out spin–orbit coupling.", "The remaining notes are on the crystal's structure and ground state.", "The gap in r²SCAN is typically 20 to 30% too narrow, by our tests."], "structure": {"cell": {"a": 8.152, "c": 14.552}, "sites": [["Hf", "6c", 0, 0, 0.2246], ["Nb", "18f", 0.0212, 0.21, 0.4226], ["O", "18f", 0.0222, 0.204, 0.6726], ["O", "18f", 0.0818, 0.5044, 0.8305]], "relaxed_in": "r²SCAN", "starting_structure": "a guess, made by putting other elements into another crystal's structure, and relaxing or resizing it with learned potentials"}, "values": {"mean_charges_e": {"Hf": 2.69, "Nb": 1.72, "O": -1.31}, "mean_basin_volumes_Å3": {"Hf": 10.4, "Nb": 12.2, "O": 14.6}}, "ground_state": {"method": "r²SCAN", "program": "our DFT code", "energy_above_hull_meV_per_atom": 0, "magnetic_order": "none"}, "notes_on_the_results": {"notes": ["The basins leave out 4% of the cell, where the density is under 0.001 electrons per bohr³."]}, "run_times": {"this_property": ["Our DFT code, r²SCAN single point with Bader charges (20 atoms, 162 k-points): 15 s on 16 vCPUs (AMD EPYC)."]}}